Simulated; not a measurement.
{"formula": "Li3CmBi2", "space_group": "P-3m1", "property": "band gap", "method": {"name": "HSE06, without phonons or spin–orbit coupling", "program": "dft"}, "notes": ["The run keeps the crystal's symmetry, so it could miss a gap that needs orbitals or charges to order.", "HSE06 exaggerates a metal's splitting of the spins, and can make a half-metal of one that really has no such gap, or no moments.", "The remaining notes are on the crystal's structure and ground state.", "Nearly all the compounds of Cm from which the hull is built are copies of like elements' compounds, so a missing competing phase is likelier than usual.", "r²SCAN can choose the wrong magnetic order in a metal."], "caution": "Some of these results are doubtful; see the notes after them.", "values": {"band_gap_eV": 0.0, "gap_of_one_spin_eV": 0.97}, "structure": {"cell": {"a": 4.67, "c": 7.419}, "sites": [["Li", "1a", 0, 0, 0], ["Li", "2d", "1/3", "2/3", 0.1464], ["Cm", "1b", 0, 0, 0.5], ["Bi", "2d", "1/3", "2/3", 0.7501]], "relaxed_in": "r²SCAN", "starting_structure": "a guess, made by putting other elements into another crystal's structure, with its cell estimated from like compounds, by learned potentials and a fit to DFT's volumes"}, "ground_state": {"method": "r²SCAN", "program": "dft", "energy_above_hull_meV_per_atom": 0, "band_gap_eV": 0.0, "band_gap_with_spin_orbit_eV": 0.0, "magnetic_order": "ferromagnetic", "kind_of_order_is_decided_in_this_method": false}, "notes_on_the_results": {"notes": ["The valence and conduction bands overlap, by at least 0.38 eV.", "It is a half-metal in HSE06: the minority spin has a gap of 0.97 eV, with the Fermi level about 0.4 eV above the gap's lower edge.", "In r²SCAN it is a half-metal too.", "The remaining notes are on the crystal's structure and ground state.", "The magnetic order is undecided, since the lowest states are too close to rank with confidence.", "The gap depends on the order: in r²SCAN and on the same k-points, another state, with opposed spins and no net moment, has a gap of 0.37 eV.", "Spin–orbit coupling takes the ground state's density of states at the Fermi level from 0.03 to 0.07 per eV per atom."], "on_the_method": {"known_error": "In our tests HSE06 and r²SCAN disagreed on which magnets are half-metals, as on Co₂MnSi and Co₂FeSi, and we have no test of one spin's gap against measurement."}}, "run_times": {"this_property": ["HSE06 single point with band energies, 2 runs (6 atoms, 144 k-points, bands at 2 k-points, spin-polarised): 52 to 55 s each on 16 vCPUs (AMD EPYC).", "PBEsol+U single point, 3 runs (6 atoms, 18 k-points, spin-polarised): 5 to 6 s each on 4 vCPUs (Intel Xeon), summing to 16 s.", "PBEsol+U search for the lowest filling of the orbitals (6 atoms, 18 k-points, spin-polarised, light settings): 3 s on 4 vCPUs (Intel Xeon).", "Together these used 30 vCPU-minutes."]}}